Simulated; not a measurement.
{"series": "Wet etching by HF₂⁻, with no further water molecules: Si(SiH₃)–SiH₃, with OH or F on the centre", "what_changes": "the number of F groups on the centre", "about": "These values are gathered from the members' own records, and the series may have further members that aren't given here. A pair of members is compared in the methods that have both. The methods disagree on it if two put it in opposite orders, each by more than any stated margin, and it's otherwise too close to tell if one is within that margin. Signs are counted likewise. A percentage is null where the mean size is within the margin. Agreement between methods doesn't show that they're right.", "quantities": [{"quantity": "the free-energy barrier at 25 °C, in kJ/mol, as the largest rise from the separate reactants, their complex or an intermediate", "methods_and_checks": ["Each cluster is a free molecule, whose name gives the bond that breaks after a dash, or as atoms 1 and 2 of its SMILES, and one step's rate isn't a film's etch rate. The functionals' values are def2-TZVPD single points by PySCF 2.15.1, in SMD water unless another continuum is named, on B3LYP-D4's structures, which a learned potential proposed, and with B3LYP-D4's vibrations. Any CCSD(T) is Psi4 1.11's DLPNO, with MP2's correction to the basis limit and ωB97M-V's solvation. The separate reactants are the cluster alone, and the etchant with its waters, each at 1 mol/L but for water, which is pure. Every method's barrier is along the path whose top is the lowest found by ωB97M-V, though it may start from a minimum beside that path, and every method's highest free energy is on that same path, which needn't be the lowest by the other methods. These calculations missed their check against measurements. ωB97M-V's barriers are 13 kJ/mol (17%) off on average for molecules in water, and order 49 of 53 clearly different pairs rightly, but its differences are about as far off as the measured ones are large. Against films' etch rates it's 27 kJ/mol (30%) off for Si, Ge and their compounds, and 44 (54%) too low for metals' oxides. It orders only 24 of 35 clear pairs of films rightly, and wrongly makes nitride faster than silica in dilute HF, and Ge slower than Si in H₂O₂.", "The continuum alone hydrates a small ion too weakly, so with few waters the separate reactants lie too high, by tens of kJ/mol where there are none, and the levels above them are too low. The barrier can still be much higher, with so little water to carry a proton or hydrate the group that leaves."], "members": [{"member": "Si(SiH₃)(OH)₂–SiH₃", "note": "Associative.", "ωB97M-V": 33.4, "PBE0-D3(BJ)": 44.1, "r²SCAN-D4": 45.0, "LC-ωPBE-D3(BJ)": 56.5, "CCSD(T)": 34.7, "ωB97M-V in C-PCM": 30.5}, {"member": "Si(SiH₃)F₂–SiH₃", "note": "Associative.", "ωB97M-V": 61.0, "PBE0-D3(BJ)": 58.3, "r²SCAN-D4": 54.3, "LC-ωPBE-D3(BJ)": 73.7, "CCSD(T)": 62.5, "ωB97M-V in C-PCM": 61.3}], "agreement": {"margin": 4.0, "all methods": {"on_each_member's_sign": {"agree": 2, "disagree": 0}, "on_each_pair's_order": {"agree": 1, "disagree": 0}}, "PBE0-D3(BJ) against ωB97M-V": {"on_each_member's_sign": {"agree": 2, "disagree": 0}, "on_each_pair's_order": {"agree": 1, "disagree": 0}, "mean_difference": 4.0, "mean_absolute_difference_as_percent_of_the_mean_size": 14.2, "mean_absolute_difference_in_changes_between_members_as_percent_of_their_mean_size": 48.6}, "r²SCAN-D4 against ωB97M-V": {"on_each_member's_sign": {"agree": 2, "disagree": 0}, "on_each_pair's_order": {"agree": 1, "disagree": 0}, "mean_difference": 2.45, "mean_absolute_difference_as_percent_of_the_mean_size": 19.4, "mean_absolute_difference_in_changes_between_members_as_percent_of_their_mean_size": 66.3}, "LC-ωPBE-D3(BJ) against ωB97M-V": {"on_each_member's_sign": {"agree": 2, "disagree": 0}, "on_each_pair's_order": {"agree": 1, "disagree": 0}, "mean_difference": 17.9, "mean_absolute_difference_as_percent_of_the_mean_size": 37.9, "mean_absolute_difference_in_changes_between_members_as_percent_of_their_mean_size": 37.7}, "CCSD(T) against ωB97M-V": {"on_each_member's_sign": {"agree": 2, "disagree": 0}, "on_each_pair's_order": {"agree": 1, "disagree": 0}, "mean_difference": 1.4, "mean_absolute_difference_as_percent_of_the_mean_size": 3.0, "mean_absolute_difference_in_changes_between_members_as_percent_of_their_mean_size": 0.7}, "ωB97M-V in C-PCM against ωB97M-V": {"on_each_member's_sign": {"agree": 2, "disagree": 0}, "on_each_pair's_order": {"agree": 1, "disagree": 0}, "mean_difference": -1.3, "mean_absolute_difference_as_percent_of_the_mean_size": 3.4, "mean_absolute_difference_in_changes_between_members_as_percent_of_their_mean_size": 11.6}}}, {"quantity": "the path's highest free energy above the separate reactants at 25 °C, in kJ/mol", "methods_and_checks": ["Each cluster is a free molecule, whose name gives the bond that breaks after a dash, or as atoms 1 and 2 of its SMILES, and one step's rate isn't a film's etch rate. The functionals' values are def2-TZVPD single points by PySCF 2.15.1, in SMD water unless another continuum is named, on B3LYP-D4's structures, which a learned potential proposed, and with B3LYP-D4's vibrations. Any CCSD(T) is Psi4 1.11's DLPNO, with MP2's correction to the basis limit and ωB97M-V's solvation. The separate reactants are the cluster alone, and the etchant with its waters, each at 1 mol/L but for water, which is pure. Every method's barrier is along the path whose top is the lowest found by ωB97M-V, though it may start from a minimum beside that path, and every method's highest free energy is on that same path, which needn't be the lowest by the other methods. These calculations missed their check against measurements. ωB97M-V's barriers are 13 kJ/mol (17%) off on average for molecules in water, and order 49 of 53 clearly different pairs rightly, but its differences are about as far off as the measured ones are large. Against films' etch rates it's 27 kJ/mol (30%) off for Si, Ge and their compounds, and 44 (54%) too low for metals' oxides. It orders only 24 of 35 clear pairs of films rightly, and wrongly makes nitride faster than silica in dilute HF, and Ge slower than Si in H₂O₂.", "The continuum alone hydrates a small ion too weakly, so with few waters the separate reactants lie too high, by tens of kJ/mol where there are none, and the levels above them are too low. The barrier can still be much higher, with so little water to carry a proton or hydrate the group that leaves."], "members": [{"member": "Si(SiH₃)(OH)₂–SiH₃", "ωB97M-V": 29.3, "PBE0-D3(BJ)": 39.3, "r²SCAN-D4": 32.8, "LC-ωPBE-D3(BJ)": 56.5, "CCSD(T)": 31.4, "ωB97M-V in C-PCM": 26.9}, {"member": "Si(SiH₃)F₂–SiH₃", "ωB97M-V": 43.0, "PBE0-D3(BJ)": 50.6, "r²SCAN-D4": 39.2, "LC-ωPBE-D3(BJ)": 66.2, "CCSD(T)": 48.5, "ωB97M-V in C-PCM": 44.1}], "agreement": {"margin": 4.0, "all methods": {"on_each_member's_sign": {"agree": 2, "disagree": 0}, "on_each_pair's_order": {"agree": 1, "disagree": 0}}, "PBE0-D3(BJ) against ωB97M-V": {"on_each_member's_sign": {"agree": 2, "disagree": 0}, "on_each_pair's_order": {"agree": 1, "disagree": 0}, "mean_difference": 8.8, "mean_absolute_difference_as_percent_of_the_mean_size": 24.3, "mean_absolute_difference_in_changes_between_members_as_percent_of_their_mean_size": 17.5}, "r²SCAN-D4 against ωB97M-V": {"on_each_member's_sign": {"agree": 2, "disagree": 0}, "on_each_pair's_order": {"agree": 1, "disagree": 0}, "mean_difference": -0.15, "mean_absolute_difference_as_percent_of_the_mean_size": 10.1, "mean_absolute_difference_in_changes_between_members_as_percent_of_their_mean_size": 53.3}, "LC-ωPBE-D3(BJ) against ωB97M-V": {"on_each_member's_sign": {"agree": 2, "disagree": 0}, "on_each_pair's_order": {"agree": 1, "disagree": 0}, "mean_difference": 25.2, "mean_absolute_difference_as_percent_of_the_mean_size": 69.7, "mean_absolute_difference_in_changes_between_members_as_percent_of_their_mean_size": 29.2}, "CCSD(T) against ωB97M-V": {"on_each_member's_sign": {"agree": 2, "disagree": 0}, "on_each_pair's_order": {"agree": 1, "disagree": 0}, "mean_difference": 3.8, "mean_absolute_difference_as_percent_of_the_mean_size": 10.5, "mean_absolute_difference_in_changes_between_members_as_percent_of_their_mean_size": 24.8}, "ωB97M-V in C-PCM against ωB97M-V": {"on_each_member's_sign": {"agree": 2, "disagree": 0}, "on_each_pair's_order": {"agree": 1, "disagree": 0}, "mean_difference": -0.65, "mean_absolute_difference_as_percent_of_the_mean_size": 4.8, "mean_absolute_difference_in_changes_between_members_as_percent_of_their_mean_size": 25.5}}}]}